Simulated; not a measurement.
{"formula": "TiTa2B6", "space_group": "P6/mmm", "property": "orbital make-up of the electronic states", "method": {"name": "r²SCAN, with Löwdin's projections of the states", "program": "our DFT code", "known_error": "In our tests on 61 crystals, our DFT code and VASP agreed within 0.05 eV on a centre and 1 point on a share nine times in ten, but another choice of orbitals often changes a share by 10 to 60% of itself, and typically moves a centre by 0.1 eV, or by 0.3 for an early metal's d and 0.7 for a metal's p."}, "notes": ["Our DFT code projects the states on free atoms' orbitals, made orthogonal by Löwdin's method, and our own script averages over energy, so counts and shares are approximate.", "A shell's centre is the mean energy of the middle 80% of its filled states, over all its element's atoms, and its marks are the means around their 10% and 90% points. Its count includes its share of the bonds, so a formally empty shell has one too.", "Energies are from the Fermi level, and states are counted down to −17 eV. A shell may have gaps between its marks, so its centre is a mean and needn't be a level. Weight in a distant band can pull a mark far out, and the centre too.", "Densities of states are of both spins, and are converged to about 5%, except beside narrow peaks and in dips. Those at the Fermi level are averaged over about 0.1 eV, so beside a steep edge they take in its tail.", "The rest of the states lies in shells that aren't named, such as most elements' outer s, or in no orbital, as between the atoms. Most metals' empty p shells aren't projected on, so their neighbours' counts and shares take in part of that weight.", "These states are calculated without spin–orbit coupling, which would split Ta 5d."], "values": {"filled_shells": {"Ti 3d": {"electrons_per_atom": 2.9, "centre_eV": -3.68, "lower_mark_eV": -8.6, "upper_mark_eV": -0.5}, "Ta 5d": {"electrons_per_atom": 3.9, "centre_eV": -5.01, "lower_mark_eV": -10.6, "upper_mark_eV": -1.2}, "B 2p": {"electrons_per_atom": 2.5, "centre_eV": -6.47, "lower_mark_eV": -11.2, "upper_mark_eV": -3.5}}, "states_at_the_fermi_level_per_eV_per_atom": 0.23, "mean_states_per_eV_per_atom_in_ranges_from_the_fermi_level": {"−1.5 to 0 eV": 0.16, "−0.3 to 0 eV": 0.23, "0 to 0.3 eV": 0.26, "0 to 1.5 eV": 0.41}, "shares_at_the_fermi_level_percent": {"Ta 5d": 44, "Ti 3d": 32, "B 2p": 21, "the rest": 3}, "states_at_the_fermi_level_per_eV_per_atom_of_its_element": {"Ti 3d": 0.66, "Ta 5d": 0.47, "B 2p": 0.074}}, "structure": {"cell": {"a": 5.323, "c": 3.268}, "sites": [["Ti", "1a", 0, 0, 0], ["Ta", "2c", "1/3", "2/3", 0], ["B", "6k", 0.3307, 0, 0.5]], "relaxed_in": "r²SCAN", "starting_structure": "a guess, made by putting other elements into a known structure and scaling its cell"}, "ground_state": {"method": "r²SCAN", "program": "our DFT code", "energy_above_hull_meV_per_atom": 19, "magnetic_order": "none"}, "notes_on_the_results": {"notes": ["Within 1.5 eV of the Fermi level the density of states, per eV and atom and averaged over about 0.1 eV, is highest (0.52) at the upper end of that range. Within 1.5 eV of the Fermi level it is lowest (0.049) at the lower end of that range."]}, "run_times": {"this_property": ["Our DFT code, r²SCAN single point with density of states (9 atoms, 704 k-points, 3,920-point k-mesh for the density of states): 21 s on 4 vCPUs (AMD EPYC)."]}}